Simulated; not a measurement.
{"reaction": "WCp2 + H2 → WH2Cp2", "what": "Oxidative addition in the gas: the metal inserts into the H–H bond of H2.", "abbreviations": {"Cp": "cyclopentadienyl, C5H5"}, "about": "One reaction of two uncharged molecules in the gas. The first is a precursor for atomic layer or chemical vapour deposition, a fragment of one or the product of its earlier exchanges, and the other a co-reactant, etchant, by-product or radical that it may meet. Such reactions run where doses overlap, and are only analogues of those on a surface. The reaction was listed by rule, so the same pair may react faster in another way, and its molecules may never have been made. Each is taken as a monomer, though some, such as BH3 and many of Al's, dimerise. Formulas show which atoms are joined, and no multiple bonds.", "method": {"program": "PySCF 2.15.1, in Gaussian basis sets with density fitting. Elements beyond Kr have scalar-relativistic core potentials, and lighter ones no relativity.", "search": "The learned potential OrbMol-v2 searched each molecule's shapes, conformers and spins. It sought the path from random guesses with the bonds half made, and by drawing the free molecules together, and followed each saddle down on both sides. Isomers of one complex are taken to interconvert freely.", "structures": "The lowest few forms of each molecule and the lowest path's saddles were relaxed in ωB97X-D3(BJ), in def2-TZVP with def2-SVP on C and H. So were that path's intermediates, and the reactants' complex and the deepest one where the potential binds them by over 34 kJ/mol, in one whole spin. That functional also gave the harmonic vibrations (by finite differences), the dipoles, the Mayer bond orders and the Hirshfeld charges, whose free atoms are spherical, spin-restricted Hartree–Fock ones.", "energies": "Single points on those structures in def2-TZVPD, with no counterpoise correction. ωB97M-V is the main method, and each molecule has the spin that is lowest in it. Open shells are unrestricted, and so is a singlet saddle, pair's complex or molecule with a partly filled d shell, where ωB97X-D3(BJ) finds that lower. Those states were tested for stability only in that functional, from which the others start. The d⁰ molecules of Cr, Ru and Os were tested too, unless a doubt says otherwise, but are taken as open shells only where all four functionals prefer that by 8 kJ/mol or more, since exact exchange favours it. Other singlet molecules are restricted and untested. r²SCAN has no exact exchange, and usually puts barriers too low. Spin–orbit coupling is left out, but for the levels of free O, OH and halogen atoms, which are from separate first-order PBE0 runs in our DFT code.", "thermal_terms": "Ideal gases at 1 bar, of rigid rotors with unscaled harmonic vibrations, each in one conformer. The entropy of modes under about 100 cm⁻¹ is damped by Grimme's formula. All the methods share these terms.", "rates": "Transition-state theory from the free reactants over each saddle, with Eckart's tunnelling. That is in series with their meeting, as hard spheres 5 Å across, and with the products' parting, by detailed balance with such a meeting (or for a single product, with its falling apart at kT/h). They're forward rates, in the limit of high pressure, with any complex in a steady state. An error of 10 kJ/mol changes one eightfold at 300 °C. The shared entropies' error can be tenfold too, and isn't in the spread."}, "known_errors": ["Against measurements on small molecules, ωB97M-V missed three of our five marks. Its reaction enthalpies are off by 7 kJ/mol on average (8%) in 27 cases with no transition metal, which passed, and by 20 (24%) in 14 with one, which missed. Its 16 rates of abstraction are off threefold on average, which passed. Its 12 other rates are off twentyfold, and their changes between like cases by 106%, which missed. The worst are its only two of transition metals: Ti(NMe2)4 with NH3 is ten million times too slow, for no known reason, and Fe(CO)4 with H2, which changes spin, 20,000 times too fast. Its 20 activation energies are off by 7 kJ/mol (42%), which missed. In that order CCSD(T), which lacks that Ti case, is off by 6%, 16%, elevenfold, eightfold and 21%. Four more cases have no calculated rate. Nearly all the rates are of silanes and germanes, and none is of Mo, W, Ru, Rh or Ir, nor of an exchange between centres, a silylation, an addition to an oxo or a transfer of O.", "In 47 random cases with a rate, most of them small, a separate search from other random starts gave one over ten times higher in 1 (2%), by 300,000 times, and over ten times lower in 2.", "DFT refines only the potential's lowest saddle for a stage, unless that fails. "], "molecules": {"WCp2": {"spin": "triplet", "other_spins_over_it_kJ_mol": {"singlet, as one determinant that mixes spins (⟨S²⟩ is 0.99 in ωB97M-V), so the pure spin's gap can be twice this": {"ωB97M-V": 17.7, "PW6B95-D3(BJ)": 16.2, "PBE0-D3(BJ)": 18.0, "r²SCAN-D4": 18.8}}, "charges_e": ["W +0.20"], "dipole_D": 0.37, "symmetry_number": 10}, "H2": {"spin": "singlet", "reacting_bonds": ["H–H 0.76 Å, order 1.00"], "dipole_D": 0.0, "symmetry_number": 2}, "WH2Cp2": {"spin": "singlet", "reacting_bonds": ["W–H 1.70 Å, order 0.90"], "charges_e": ["W +0.17"], "dipole_D": 1.55, "symmetry_number": 2}}, "the_parted_bond_in_the_product": "H–H 2.14 Å, order 0.00", "reaction_enthalpy_at_298_K_kJ_mol": {"ωB97M-V": -163.7, "PW6B95-D3(BJ)": -169.9, "PBE0-D3(BJ)": -168.6, "r²SCAN-D4": -165.1, "range": "6.2 kJ/mol, 4% of their mean size", "signs": "agree"}, "of_which_zero_point_kJ_mol": 24.6, "reaction_entropy_at_298_K_J_mol_K": -137.9, "ωB97M-V_reaction_free_energy_at_1_bar_kJ_mol": {"100 °C": -112.6, "200 °C": -98.9, "300 °C": -85.0, "400 °C": -71.2}, "paths": [{"whole_spin": "singlet", "tries": 76, "path": "The lowest found. A lower one may exist.", "stages": [{"saddle_between": "the reactants' complex and the product, by descents in DFT", "imaginary_mode_cm-1": "412i", "enthalpy_over_the_free_reactants_at_298_K_kJ_mol": {"ωB97M-V": 41.2, "PW6B95-D3(BJ)": 34.2, "PBE0-D3(BJ)": 35.3, "r²SCAN-D4": 38.2, "range": "7.0 kJ/mol, 19% of their mean size", "signs": "agree"}, "of_which_zero_point_kJ_mol": 4.2, "entropy_at_298_K_J_mol_K": -101.6, "parting": ["H–H 0.77 Å, order 0.91"], "forming": ["W–H 2.74 Å, order 0.07", "W–H 2.69 Å, order 0.08"], "charge_on_the_first_reactants_atoms_e": -0.02, "spin_on_them": 0.01, "structure_Å": "W 0.00 0.00 0.00; C -1.91 -0.60 0.93; H -2.63 0.11 1.33; C -1.91 -1.14 -0.41; H -2.62 -0.92 -1.20; C -0.84 -2.09 -0.47; H -0.57 -2.67 -1.35; C -0.20 -2.15 0.80; H 0.65 -2.78 1.06; C -0.85 -1.22 1.69; H -0.63 -1.09 2.74; C 0.82 1.84 1.00; H 1.02 1.96 2.06; C 1.76 1.48 -0.01; H 2.80 1.18 0.17; C 1.12 1.55 -1.29; H 1.59 1.32 -2.25; C -0.23 1.96 -1.10; H -0.96 2.16 -1.88; C -0.42 2.15 0.32; H -1.33 2.51 0.79; H 2.22 -1.39 -0.82; H 1.82 -1.32 -1.48"}]}, {"whole_spin": "triplet", "tries": 160, "path": "The lowest found. A lower one may exist.", "stages": [{"imaginary_mode_cm-1": "330i", "enthalpy_over_the_free_reactants_at_298_K_kJ_mol": {"ωB97M-V": 73.2, "PW6B95-D3(BJ)": 68.5, "PBE0-D3(BJ)": 63.0, "r²SCAN-D4": 60.7, "range": "12.5 kJ/mol, 19% of their mean size", "signs": "agree"}, "of_which_zero_point_kJ_mol": 11.2, "entropy_at_298_K_J_mol_K": -100.9, "parting": ["H–H 0.86 Å, order 0.62"], "forming": ["W–H 1.94 Å, order 0.33", "W–H 1.95 Å, order 0.33"], "charge_on_the_first_reactants_atoms_e": 0.0, "spin_on_them": 1.93, "structure_Å": "W 0.00 0.00 0.00; C 1.23 -0.54 -1.84; H 1.87 -1.42 -1.91; C -0.14 -0.45 -2.23; H -0.74 -1.27 -2.63; C -0.59 0.89 -2.03; H -1.58 1.28 -2.29; C 0.50 1.65 -1.49; H 0.50 2.72 -1.28; C 1.62 0.76 -1.36; H 2.61 1.03 -1.00; C -0.95 -0.47 2.46; H -1.78 0.08 2.91; C -1.08 -1.56 1.56; H -2.00 -2.09 1.32; C 0.23 -1.95 1.14; H 0.48 -2.85 0.57; C 1.16 -1.01 1.68; H 2.25 -1.05 1.61; C 0.40 -0.06 2.46; H 0.82 0.77 3.01; H -1.62 0.98 0.39; H -1.01 1.50 0.72"}]}], "rates": {"whole_spin": "singlet", "°C": [100, 200, 300, 400], "log10_rate_constant_cm3_per_molecule_and_s": {"ωB97M-V": [-17.4, -16.0, -15.0, -14.3], "PW6B95-D3(BJ)": [-16.4, -15.2, -14.4, -13.8], "PBE0-D3(BJ)": [-16.6, -15.3, -14.5, -13.9], "r²SCAN-D4": [-17.0, -15.7, -14.7, -14.1], "range": [1.0, 0.8, 0.6, 0.5]}, "ωB97M-V_log10_chance_per_collision": [-8.6, -7.2, -6.3, -5.6], "ωB97M-V_limited_at_300_°C_by": "a saddle", "ωB97M-V_tunnelling_factor_at_the_highest_saddle": [1.1, 1.1, 1.0, 1.0]}, "doubts": ["A single product has to lose its energy in collisions, so at a reactor's low pressure the rate can be far lower, or the product may fall apart in another way.", "An open 5d shell has strong spin–orbit coupling, which is left out, and can move these energies by tens of kJ/mol.", "Some of these results are doubtful; see the notes after them."], "notes_on_the_results": {"doubts": ["The singlet saddle mixes spins (⟨S²⟩ is 0.79 in ωB97M-V, for 0), so one determinant describes it poorly, and nothing was projected out.", "The rate is the singlet path's, which the reactants in their lowest spins can reach only by a change of spin. That crossing wasn't calculated, and can make it far slower.", "The triplet path, which the reactants enter with no crossing, gives a log10 rate constant of -18.0 at 300 °C in ωB97M-V, which is what would remain if they never crossed on the way in."]}, "run_times": ["search over shapes, conformers and spins, with the learned potential OrbMol-v2, 3 runs (2 to 23 atoms): 12 to 312 s each on 4 vCPUs (AMD EPYC, Intel Xeon).", "ωB97X-D3(BJ) relaxations and vibrations, and single points in four functionals, in PySCF, 2 runs (21 to 23 atoms): 2,770 to 5,001 s each on 8 vCPUs (AMD EPYC, Intel Xeon).", "ωB97X-D3(BJ) relaxations and vibrations, and single points in four functionals, in PySCF (2 atoms): 8 s on 4 vCPUs (AMD EPYC).", "search for a reaction's path, with the learned potential OrbMol-v2, 3 runs (23 atoms): 380 to 1,396 s each on 16 vCPUs (AMD EPYC, Intel Xeon).", "ωB97X-D3(BJ) single points along a path, and a saddle search from its top, in PySCF (23 atoms): 8,134 s on 8 vCPUs (AMD EPYC).", "ωB97X-D3(BJ) saddle search and vibrations, and single points in four functionals, in PySCF (23 atoms): 4,056 s on 8 vCPUs (AMD EPYC)."]}